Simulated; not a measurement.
{"formula": "Ba3GdTiS6", "space_group": "R-3c", "property": "effective masses", "method": {"name": "r²SCAN+rVV10 without spin–orbit coupling or phonons, as the bare bands' conductivity masses, averaged over each edge's carriers at 300 K", "program": "The DFT code and BoltzTraP2 26.3.1", "known_error": "We have no test on magnets or on bands as narrow as its holes', whose masses depend strongly on the functional, and whose real carriers often hop as small polarons."}, "notes": ["A carrier's mass is the harmonic mean over directions.", "The distance to the next band is the least at one k-point, among the states within 0.1 eV of the edge.", "Spin–orbit coupling on its heavy atoms can change the masses markedly.", "The moments are held in their order, which a real crystal may have lost at 300 K. Another order, even of nearly the same energy, can halve or double a heavy mass.", "Values are capped at 50 mₑ. A heavier mass is only rough, and the interpolation's noise can make it far too light.", "Coordinates of k are in the reciprocal axes of the conventional cell.", "The remaining notes are on the crystal's structure and ground state.", "Without a U, the gap in r²SCAN+rVV10 of a compound with moments on an open d shell can be several times too narrow.", "r²SCAN+rVV10 can choose the wrong magnetic order, or give one to a crystal that really has none."], "caution": "Some of these results are doubtful; see the notes after them.", "values": {"electron_mass_mₑ": 2.7, "electron_masses_by_direction_mₑ": {"in the ab plane": 3.7, "along c": 1.7}, "electron_density_of_states_mass_mₑ": 5.1, "effective_density_of_conduction_states_at_300_K_per_cm3": 2.9e+20, "conduction_bottom_at": "Γ", "distance_to_the_next_conduction_band_of_its_spin_eV": 0.0, "hole_mass_mₑ": 3.4, "hole_masses_by_direction_mₑ": {"in the ab plane": "over 50", "along c": 1.2}, "hole_density_of_states_mass_mₑ": 8.8, "effective_density_of_valence_states_at_300_K_per_cm3": 6.6e+20, "valence_top_at": "zone-boundary point k = (0, 1, 0.5)", "distance_to_the_next_valence_band_of_its_spin_eV": 1.33}, "structure": {"cell": {"a": 12.049, "c": 13.559}, "sites": [["Ba", "18e", 0.3747, 0, 0.25], ["Gd", "6a", 0, 0, 0.25], ["Ti", "6b", 0, 0, 0], ["S", "36f", 0.0248, 0.1787, 0.3889]], "relaxed_in": "r²SCAN+rVV10", "starting_structure": "a guess, made by putting other elements into another crystal's structure, and relaxing or resizing it with learned potentials"}, "ground_state": {"method": "r²SCAN+rVV10", "program": "dft", "energy_above_hull_meV_per_atom": 0, "magnetic_order": "antiferromagnetic", "kind_of_order_is_decided_in_this_method": false}, "notes_on_the_results": {"notes": ["Two bands of one spin meet at the conduction bottom, to within 5 meV.", "Holes, whose edge lies at the zone-boundary point k = (0, 1, 0.5): 90 mₑ in the ab plane and 1.18 along c, with a harmonic mean of 3.45. Their density-of-states mass, with all bands and valleys, is 8.82 mₑ. At the edge's own wavevector, the next band of its spin lies 1.58 eV lower. Among the states within 0.1 eV of the edge, that vertical distance falls to about 1.33 eV.", "HSE06 puts the conduction bottom at zone-boundary point k = (0.5, 0.5, 0), so the electrons' masses may differ from these.", "HSE06 puts the valence top near k = (0, 0.01, 0.49), so the holes' masses may differ from these.", "The gap of these bands, 0.61 eV, is well under HSE06's, 1.99, but HSE06 can overstate the gaps of such compounds, so either may be the nearer.", "The remaining notes are on the crystal's structure and ground state.", "The magnetic order is undecided, since the lowest states are too close to rank with confidence."]}, "run_times": {"this_property": ["r²SCAN+rVV10 single point with band energies, 5 runs (22 atoms, 108 k-points, spin-polarised): from 71 s (bands at 20 k-points) to 3.9 min (bands at 268 k-points) on 16 vCPUs, summing to 14 min.", "BoltzTraP2, band interpolation and Boltzmann transport (22 atoms, 8 bands, 416 irreducible k-points): 3 s on 4 vCPUs (AMD EPYC).", "Together these used 3.7 vCPU-hours."]}}